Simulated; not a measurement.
{"formula": "HfNiIr", "space_group": "P6_3/mmc", "property": "plasma frequency and Fermi velocity", "method": {"name": "r²SCAN", "program": "The DFT code and BoltzTraP2 26.3.1", "known_error": "In our tests on 28 metals, its plasma frequencies missed the measured ones by 13% in the median and were mostly too high, most of all in the magnets Fe and FeSn, at 1.7 and 2.6 times the measured."}, "notes": ["BoltzTraP2 interpolated the bands from 1183 irreducible k-points. The sums over the Fermi surface are at 300 K, without spin–orbit coupling. The plasma frequency is Drude's, unscreened. All electrons are taken to have one mean free path λ, which isn't calculated. Correlations that make electrons heavier are left out."], "values": {"plasma_frequency_eV": 4.36, "rms_fermi_velocity_1e5_m_per_s": 4.46, "resistivity_times_mean_free_path_1e-16_ohm_m2": 12.5, "lowest_plasma_frequency_eV": 4.16, "highest_plasma_frequency_eV": 4.73, "resistivity_times_mean_free_path_along_best_axis_1e-16_ohm_m2": 10.5, "resistivity_times_mean_free_path_along_worst_axis_1e-16_ohm_m2": 13.8}, "structure": {"cell": {"a": 4.329, "c": 5.434}, "sites": [["Hf", "2c", "1/3", "2/3", 0.25], ["Ni", "2d", "1/3", "2/3", 0.75], ["Ir", "2a", 0, 0, 0]], "relaxed_in": "r²SCAN", "starting_structure": "a guess, made by putting other elements into another crystal's structure, and relaxing or resizing it with learned potentials"}, "ground_state": {"method": "r²SCAN", "program": "dft", "energy_above_hull_meV_per_atom": 2, "magnetic_order": "none"}, "notes_on_the_results": {"notes": ["The plasma frequency is 4.16 eV in the ab plane and 4.73 along c, with a root mean square of 4.36. On their own k-mesh, these sums have 0.54 states per eV and atom at the Fermi level.", "The resistivity times λ is 13.8 × 10⁻¹⁶ Ω m² in the ab plane and 10.5 along c, with a harmonic mean of 12.5."]}, "run_times": {"this_property": ["r²SCAN single point with band energies, 5 runs (6 atoms, 567 k-points): from 12 s (bands at 80 k-points) to 25 s (bands at 189 k-points) on 4 vCPUs (AMD EPYC), summing to 1.7 min.", "r²SCAN single point with band energies, 2 runs (6 atoms, 567 k-points): 10 s (bands at 432 k-points) and 14 s (bands at 1,183 k-points) on 16 vCPUs (AMD EPYC).", "BoltzTraP2, band interpolation and Boltzmann transport, 4 runs (6 atoms, 4 bands): from 5 s (189 irreducible k-points) to 16 s (1,183 irreducible k-points) on 4 vCPUs (AMD EPYC), summing to 33 s.", "Together these used 15 vCPU-minutes."]}}